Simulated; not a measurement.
{"material": "P-3m1 BaMg₂Sb₂(0001) on P3₂21 SiO₂(01-11)", "family": "junctions of semiconductors and insulators", "design": {"substrate": "SiO2", "film": "BaMg2Sb2", "fit": 1}, "method": "One abrupt interface between two stoichiometric slabs in vacuum, at 0 K, with the film strained to the substrate. Indices are on the axes of each space group's standard setting. Each crystal was relaxed beforehand in r²SCAN+rVV10 in VASP. The learned potential PET-MAD ranked its faces and endings, and with D3 chose the arrangement, and but for magnetic metals and some other magnets set the film's thinning and inner displacements and each slab's far face, which DFT holds as they are. r²SCAN+rVV10 in our DFT code (PAW, 480 eV, dipole correction) relaxed up to 6 Å on each side of the interface, and the same atoms of each slab alone, for up to three pairs of endings. The values are those of the pair with the highest work of separation less the cost of its two cuts, which is the potential's less what the bare slabs gain in DFT. That pair's bare substrate is then looked up in a table, made once beforehand, of the slabs that this library's calculations relaxed for the same cut of that face. The lowest in the same cell and on the same k-mesh is taken, unless one on another mesh, or in a smaller cell that tiles this one, is clearly lower. Any with more paired anions is passed over. The table's slab is run as it stands, in this cell and on this k-mesh, and here it's 1.14 J/m² lower than the search's own. So the work of separation, the substrate's bare levels and the dipole are that slab's. The bare film is the search's own, and may not be its lowest. The field that carries the joined cell's band edges to the interface is still fitted with the search's own slab. Band edges are those of the unstrained bulk crystals in HSE06, plus any spin–orbit shift, lined up by the atoms' potentials in each slab's middle, and followed to the interface along any field there. The spin–orbit shifts of BaMg₂Sb₂ are from r²SCAN in VASP.", "check_against_measurements": {"summary": "The valence offsets were compared with published measurements on 103 pairs, whatever face was measured, and the conduction offsets on 40, many of them derived from measured gaps. They were 0.91 and 0.93 eV off (root mean square). Half of the valence offsets were within 0.38 eV, but 19 missed by over 1 eV, and the worst by 3.9 eV. Sorted afterwards, those with a face that is said to be made neutral by a partly filled plane, or with a warning of a field, did no better than predicting no change, and those with a gap of over 6 eV were about 1.2 eV off. The work and the dipole are unchecked. About a fifth of the library was added after this comparison: most of its magnets, ordered alloys and semimetals, every crystal of over 24 atoms, and those with Pr, Nd or a noble gas.", "properties": {"valence offset": {"bar": "missed, with a mean error in a change of 0.92 eV, against a bar of 0.35 and 1.76 for predicting no change", "least_change_taken_as_resolved": "0.95 eV"}, "conduction offset": {"bar": "missed, with a mean error in a change of 0.70 eV, against a bar of 0.35 and 1.42 for predicting no change", "least_change_taken_as_resolved": "0.95 eV"}}}, "warnings": ["Nothing tests how far the two crystals would react in time, or whether this interface could be grown. Other faces, endings or oxygen contents can give very different values."], "caution": "Some of these results are doubtful; see the notes after them.", "substrate": {"formula": "SiO2", "space_group": "P3_221", "lattice_lengths_A": [4.874, 4.874, 5.383], "face": "(01-11)", "cells_in_the_ending": 1, "outer_planes_before_relaxing": "O, SiO at 0.9 Å, SiO₂ at 1.3 Å, SiO at 1.7 Å", "on_the_relaxed_bare_face": "each element's outermost atom lies at a depth of 0.0 Å for O and 0.9 Å for Si", "hse06_gap_eV": 7.86, "r2scan_rvv10_gap_without_spin_orbit_coupling_eV": 6.59, "spin_orbit_coupling_included": false, "bare_ionisation_energy_eV": 9.22, "bare_electron_affinity_eV": 1.36}, "film": {"formula": "BaMg2Sb2", "space_group": "P-3m1", "lattice_lengths_A": [4.776, 4.776, 8.149], "face": "(0001)", "cells_in_the_ending": 1, "outer_planes_before_relaxing": "Mg, Sb at 0.9 Å", "on_the_relaxed_bare_face": "each element's outermost atom lies at a depth of 0.0 Å for Mg, 0.5 Å for Sb and 2.8 Å for Ba", "note": "The lattice lengths are the unstrained crystal's, and the bare levels the strained film's.", "hse06_gap_eV": 1.17, "r2scan_rvv10_gap_without_spin_orbit_coupling_eV": 1.16, "spin_orbit_coupling_included": true, "bare_ionisation_energy_eV": 4.25, "bare_electron_affinity_eV": 3.08}, "fit": "5 cells of BaMg₂Sb₂(0001) on 3 of SiO₂(01-11), with [11-20] along [2-1-10], in 100.0 Å² and 237 atoms; the film is strained by +2.1% and −0.8% in the plane and −0.3% along its normal", "values": {"valence_offset_eV": 4.64, "conduction_offset_eV": -2.05, "work_of_separation_J_per_m2": 0.88, "shortest_distance_across_A": 1.84, "interface_dipole_eV": -0.33, "alignment": "straddling (type I), with the lower conduction edge in BaMg₂Sb₂ and the higher valence edge in BaMg₂Sb₂"}, "standard_errors": {}, "definitions": {"valence_offset_eV": "The film's valence edge less the substrate's.", "conduction_offset_eV": "The film's conduction edge less the substrate's.", "work_of_separation_J_per_m2": "The energy to part the interface into two relaxed slabs, with the film still strained.", "shortest_distance_across_A": "The shortest distance between an atom of the substrate and one of the film.", "interface_dipole_eV": "How far joining raises the film's levels against the substrate's, from where a common vacuum level puts them."}, "search": ["the learned potential PET-MAD, with D3's dispersion, relaxed 32 placings, and has a work of separation of 1.99 J/m² for this one, against its own bare slabs", "SiO₂ ends, before relaxing and in one cell of its face, in O, SiO at 0.9 Å, SiO₂ at 1.3 Å, SiO at 1.7 Å", "BaMg₂Sb₂ ends, before relaxing and in one cell of its face, in Mg, Sb at 0.9 Å"], "other_endings": [], "bonding": "shortest distance across 1.84 Å (Mg–O, the film's atom first); contacts within 1.17 times their covalent radii and 0.7 Å of both atoms' shortest: Mg–O 7.0 per nm² at 1.84–2.18 Å, Sb–Si 3.0 per nm² at 2.55–2.59 Å", "structure": {"cell_A": [[4.874, 0.0, 0.0], [-2.437, 20.521, 0.0], [0.0, 0.0, 56.0]], "symbols": "O Si O O Si O O Si O O Si O O Si O O Si O O Si O O Si O O Si O O Si O O Si O O Si O O Si O O Si O O Si O O Si O O Si O O Si O O Si O O Si O O Si O O Si O O Si O O Si O O Si O O Si O O Si O O Si O O Si O O Si O O Si O O Si O O Si O O Si O O Si O O Si O O Si O O Si O O Si O O Si O O Si O O Si O O Si O O Si O O Si O O Si O O Si O O Si O O Si O O Si O O Si O O Si O O Si O O Si O Mg Sb Ba Sb Mg Mg Sb Ba Sb Mg Mg Sb Ba Sb Mg Mg Sb Ba Sb Mg Mg Sb Ba Sb Mg Mg Sb Ba Sb Mg Mg Sb Ba Sb Mg Mg Sb Ba Sb Mg Mg Sb Ba Sb Mg Mg Sb Ba Sb Mg Mg Sb Ba Sb Mg Mg Sb Ba Sb Mg Mg Sb Ba Sb Mg Mg Sb Ba Sb Mg Mg Sb Ba Sb Mg", "substrate_atoms": 162, "positions_from_the_learned_potential_A": [[-1.33, 19.16, 6.77], [-1.07, 14.24, 8.74], [1.81, 17.15, 7.57], [-0.11, 15.3, 8.03], [-2.14, 18.5, 7.88], [2.3, 14.67, 8.58], [1.65, 19.55, 8.67], [1.31, 15.95, 8.45], [-1.29, 17.99, 9.24], [1.1, 16.39, 10.01], [-1.28, 18.38, 10.77], [-0.72, 14.52, 10.68], [-0.29, 19.65, 11.06], [0.17, 15.92, 11.21], [2.18, 18.82, 11.41], [-0.86, 17.07, 11.63], [1.16, 20.01, 11.63], [1.11, 15.6, 12.46], [1.11, 20.33, 13.2], [1.13, 15.86, 14.06], [-0.76, 18.8, 14.2], [2.09, 17.13, 14.38], [0.17, 20.08, 14.49], [-0.35, 16.2, 14.61], [1.67, 14.53, 14.78], [-1.31, 17.46, 14.93], [1.11, 19.84, 15.78], [-1.33, 17.72, 16.52], [1.13, 20.1, 17.38], [1.67, 16.19, 17.53], [-0.35, 14.52, 17.7], [2.61, 17.48, 17.81], [-0.35, 20.44, 17.93], [1.67, 18.77, 18.1], [1.13, 14.86, 18.25], [-1.33, 17.23, 19.1], [1.11, 15.12, 19.84], [-1.32, 17.55, 20.68], [1.69, 20.48, 20.84], [-0.38, 18.83, 20.94], [0.23, 14.99, 21.2], [2.06, 17.87, 21.22], [-0.75, 16.25, 21.43], [1.1, 19.14, 21.49], [1.1, 14.93, 22.6], [1.03, 19.43, 23.07], [1.3, 14.99, 24.2], [-0.51, 17.68, 24.26], [2.4, 16.05, 24.7], [0.33, 19.06, 24.46], [-0.07, 15.23, 25.12], [-0.88, 20.24, 24.72], [-1.07, 16.59, 25.35], [1.32, 19.07, 25.65], [3.54, 5.48, 6.77], [3.81, 0.56, 8.74], [1.81, 3.47, 7.57], [-0.11, 1.62, 8.03], [2.73, 4.82, 7.88], [2.3, 0.99, 8.58], [1.65, 5.86, 8.67], [1.31, 2.27, 8.45], [3.58, 4.31, 9.24], [1.1, 2.71, 10.01], [3.59, 4.7, 10.77], [4.15, 0.84, 10.68], [-0.29, 5.97, 11.06], [0.17, 2.24, 11.21], [2.18, 5.14, 11.41], [4.02, 3.39, 11.63], [1.16, 6.33, 11.63], [1.11, 1.92, 12.46], [1.11, 6.65, 13.2], [1.13, 2.18, 14.06], [4.11, 5.11, 14.2], [2.09, 3.44, 14.38], [0.17, 6.4, 14.49], [4.53, 2.52, 14.61], [1.67, 0.85, 14.78], [3.57, 3.78, 14.93], [1.11, 6.16, 15.78], [3.54, 4.04, 16.52], [1.13, 6.42, 17.38], [1.67, 2.51, 17.53], [4.53, 0.84, 17.7], [2.61, 3.8, 17.81], [-0.35, 6.76, 17.93], [1.67, 5.08, 18.1], [1.13, 1.18, 18.25], [3.54, 3.55, 19.1], [1.11, 1.44, 19.84], [3.57, 3.82, 20.69], [1.63, 6.77, 20.93], [-0.36, 5.1, 20.98], [0.21, 1.22, 21.14], [2.1, 4.16, 21.26], [4.17, 2.52, 21.46], [1.1, 5.39, 21.58], [1.28, 0.98, 22.36], [0.96, 5.52, 23.19], [1.16, 1.1, 23.95], [3.93, 4.02, 24.35], [2.05, 2.3, 24.64], [0.05, 5.31, 24.5], [4.48, 1.4, 24.23], [4.07, 6.68, 24.8], [3.64, 2.56, 24.99], [0.88, 5.12, 25.84], [1.11, 12.32, 6.77], [1.37, 7.4, 8.74], [-0.63, 10.31, 7.57], [2.32, 8.46, 8.03], [0.29, 11.66, 7.88], [-0.13, 7.83, 8.58], [-0.79, 12.7, 8.67], [3.75, 9.11, 8.45], [1.14, 11.15, 9.24], [3.54, 9.55, 10.01], [1.16, 11.54, 10.77], [1.71, 7.68, 10.68], [2.15, 12.81, 11.06], [2.61, 9.08, 11.21], [-0.26, 11.98, 11.41], [1.58, 10.23, 11.63], [-1.28, 13.17, 11.63], [3.54, 8.76, 12.46], [-1.33, 13.49, 13.2], [3.57, 9.02, 14.06], [1.67, 11.96, 14.2], [-0.35, 10.28, 14.38], [2.61, 13.24, 14.49], [2.09, 9.36, 14.61], [-0.76, 7.69, 14.78], [1.13, 10.62, 14.93], [-1.33, 13.0, 15.78], [1.11, 10.88, 16.52], [-1.31, 13.26, 17.38], [-0.76, 9.35, 17.53], [2.09, 7.68, 17.7], [0.17, 10.64, 17.81], [2.09, 13.6, 17.93], [-0.76, 11.92, 18.1], [3.57, 8.02, 18.25], [1.11, 10.39, 19.1], [3.54, 8.28, 19.84], [1.19, 10.69, 20.68], [-0.66, 13.65, 21.01], [2.17, 11.96, 20.92], [2.6, 8.04, 21.14], [-0.26, 11.05, 21.29], [1.74, 9.38, 21.44], [-1.26, 12.28, 21.56], [3.49, 7.74, 22.46], [-1.46, 12.47, 23.14], [3.51, 8.01, 24.04], [1.67, 10.91, 24.5], [-0.38, 9.27, 24.31], [2.64, 12.21, 24.51], [2.05, 8.33, 24.68], [1.6, 13.47, 24.75], [1.03, 9.54, 25.08], [-1.16, 12.1, 25.69], [2.42, 5.6, 49.23], [-0.01, 6.95, 48.72], [-0.01, 4.21, 46.42], [2.43, 5.57, 44.25], [-0.01, 6.92, 43.38], [2.43, 5.58, 41.36], [-0.01, 6.94, 40.48], [-0.01, 4.2, 38.31], [2.43, 5.57, 36.13], [-0.01, 6.92, 35.25], [2.43, 5.58, 33.24], [-0.01, 6.94, 32.36], [0.09, 4.19, 30.31], [2.66, 5.64, 28.53], [0.26, 6.51, 27.19], [-0.01, 9.71, 49.23], [2.43, 11.06, 48.72], [2.43, 8.32, 46.42], [-0.01, 9.67, 44.25], [2.43, 11.03, 43.38], [-0.01, 9.69, 41.36], [2.43, 11.04, 40.48], [2.43, 8.31, 38.31], [-0.01, 9.67, 36.13], [2.43, 11.03, 35.25], [-0.01, 9.69, 33.24], [2.43, 11.04, 32.36], [2.55, 8.37, 30.23], [0.52, 9.51, 27.59], [3.01, 11.15, 27.3], [2.42, 13.81, 49.23], [-0.01, 15.16, 48.72], [-0.01, 12.42, 46.42], [2.43, 13.78, 44.25], [-0.01, 15.13, 43.38], [2.43, 13.79, 41.36], [-0.01, 15.15, 40.48], [-0.01, 12.41, 38.31], [2.43, 13.78, 36.13], [-0.01, 15.13, 35.25], [2.43, 13.79, 33.24], [-0.01, 15.15, 32.36], [0.03, 12.42, 30.24], [2.42, 13.67, 28.28], [0.0, 13.57, 26.45], [-0.01, 17.92, 49.23], [2.43, 19.27, 48.72], [2.43, 16.53, 46.42], [-0.01, 17.88, 44.25], [2.43, 19.24, 43.38], [-0.01, 17.9, 41.36], [2.43, 19.25, 40.48], [2.43, 16.51, 38.31], [-0.01, 17.88, 36.13], [2.43, 19.24, 35.25], [-0.01, 17.9, 33.24], [2.43, 19.25, 32.36], [2.11, 16.46, 30.08], [-0.73, 17.64, 27.67], [-2.06, 19.82, 26.44], [-0.01, 1.5, 49.23], [2.43, 2.85, 48.72], [2.43, 0.11, 46.42], [-0.01, 1.46, 44.25], [2.43, 2.82, 43.38], [-0.01, 1.48, 41.36], [2.43, 2.83, 40.48], [2.43, 0.1, 38.31], [-0.01, 1.46, 36.13], [2.43, 2.82, 35.25], [-0.01, 1.48, 33.24], [2.43, 2.83, 32.36], [2.34, 0.05, 29.99], [4.26, 1.94, 27.46], [1.64, 3.68, 26.91]], "relaxed_positions_A": [[-1.33, 19.16, 6.77], [-1.07, 14.24, 8.74], [1.81, 17.15, 7.57], [-0.11, 15.3, 8.03], [-2.14, 18.5, 7.88], [2.3, 14.67, 8.58], [1.65, 19.55, 8.67], [1.31, 15.95, 8.45], [-1.29, 17.99, 9.24], [1.1, 16.39, 10.01], [-1.28, 18.38, 10.77], [-0.72, 14.52, 10.68], [-0.29, 19.65, 11.06], [0.17, 15.92, 11.21], [2.18, 18.82, 11.41], [-0.86, 17.07, 11.63], [1.16, 20.01, 11.63], [1.11, 15.6, 12.46], [1.11, 20.33, 13.2], [1.13, 15.86, 14.06], [-0.76, 18.8, 14.2], [2.09, 17.13, 14.38], [0.17, 20.08, 14.49], [-0.35, 16.2, 14.61], [1.67, 14.53, 14.78], [-1.31, 17.46, 14.93], [1.11, 19.84, 15.78], [-1.33, 17.72, 16.52], [1.13, 20.1, 17.38], [1.67, 16.19, 17.53], [-0.35, 14.52, 17.7], [2.61, 17.48, 17.81], [-0.35, 20.44, 17.93], [1.67, 18.77, 18.1], [1.13, 14.86, 18.25], [-1.33, 17.23, 19.1], [1.11, 15.12, 19.84], [-1.32, 17.56, 20.68], [1.7, 20.48, 20.81], [-0.37, 18.84, 20.9], [0.24, 15.0, 21.22], [2.06, 17.88, 21.2], [-0.75, 16.25, 21.42], [1.09, 19.15, 21.48], [1.11, 14.95, 22.61], [1.0, 19.45, 23.04], [1.31, 15.01, 24.22], [-0.49, 17.68, 24.27], [2.41, 16.07, 24.7], [0.36, 19.07, 24.47], [-0.07, 15.24, 25.13], [-0.83, 20.25, 24.74], [-1.06, 16.62, 25.38], [1.44, 19.06, 25.57], [3.54, 5.48, 6.77], [3.81, 0.56, 8.74], [1.81, 3.47, 7.57], [-0.11, 1.62, 8.03], [2.73, 4.82, 7.88], [2.3, 0.99, 8.58], [1.65, 5.86, 8.67], [1.31, 2.27, 8.45], [3.58, 4.31, 9.24], [1.1, 2.71, 10.01], [3.59, 4.7, 10.77], [4.15, 0.84, 10.68], [-0.29, 5.97, 11.06], [0.17, 2.24, 11.21], [2.18, 5.14, 11.41], [4.02, 3.39, 11.63], [1.16, 6.33, 11.63], [1.11, 1.92, 12.46], [1.11, 6.65, 13.2], [1.13, 2.18, 14.06], [4.11, 5.11, 14.2], [2.09, 3.44, 14.38], [0.17, 6.4, 14.49], [4.53, 2.52, 14.61], [1.67, 0.85, 14.78], [3.57, 3.78, 14.93], [1.11, 6.16, 15.78], [3.54, 4.04, 16.52], [1.13, 6.42, 17.38], [1.67, 2.51, 17.53], [4.53, 0.84, 17.7], [2.61, 3.8, 17.81], [-0.35, 6.76, 17.93], [1.67, 5.08, 18.1], [1.13, 1.18, 18.25], [3.54, 3.55, 19.1], [1.11, 1.44, 19.84], [3.58, 3.82, 20.7], [1.63, 6.77, 20.92], [-0.35, 5.1, 20.96], [0.22, 1.22, 21.15], [2.1, 4.17, 21.26], [4.17, 2.52, 21.45], [1.1, 5.4, 21.59], [1.28, 0.96, 22.36], [0.96, 5.52, 23.2], [1.19, 1.09, 23.96], [3.96, 4.01, 24.37], [2.08, 2.3, 24.61], [0.05, 5.31, 24.52], [4.5, 1.4, 24.21], [4.05, 6.68, 24.77], [3.67, 2.53, 25.02], [0.89, 5.16, 25.86], [1.11, 12.32, 6.77], [1.37, 7.4, 8.74], [-0.63, 10.31, 7.57], [2.32, 8.46, 8.03], [0.29, 11.66, 7.88], [-0.13, 7.83, 8.58], [-0.79, 12.7, 8.67], [3.75, 9.11, 8.45], [1.14, 11.15, 9.24], [3.54, 9.55, 10.01], [1.16, 11.54, 10.77], [1.71, 7.68, 10.68], [2.15, 12.81, 11.06], [2.61, 9.08, 11.21], [-0.26, 11.98, 11.41], [1.58, 10.23, 11.63], [-1.28, 13.17, 11.63], [3.54, 8.76, 12.46], [-1.33, 13.49, 13.2], [3.57, 9.02, 14.06], [1.67, 11.96, 14.2], [-0.35, 10.28, 14.38], [2.61, 13.24, 14.49], [2.09, 9.36, 14.61], [-0.76, 7.69, 14.78], [1.13, 10.62, 14.93], [-1.33, 13.0, 15.78], [1.11, 10.88, 16.52], [-1.31, 13.26, 17.38], [-0.76, 9.35, 17.53], [2.09, 7.68, 17.7], [0.17, 10.64, 17.81], [2.09, 13.6, 17.93], [-0.76, 11.92, 18.1], [3.57, 8.02, 18.25], [1.11, 10.39, 19.1], [3.54, 8.28, 19.84], [1.2, 10.7, 20.68], [-0.65, 13.66, 21.01], [2.19, 11.97, 20.9], [2.61, 8.04, 21.15], [-0.26, 11.06, 21.27], [1.74, 9.38, 21.43], [-1.26, 12.29, 21.57], [3.51, 7.74, 22.45], [-1.45, 12.46, 23.15], [3.51, 8.02, 24.04], [1.67, 10.92, 24.49], [-0.38, 9.28, 24.29], [2.64, 12.22, 24.53], [2.04, 8.34, 24.63], [1.62, 13.49, 24.73], [1.02, 9.55, 25.08], [-1.15, 12.1, 25.7], [2.4, 5.58, 49.25], [-0.04, 6.93, 48.73], [-0.04, 4.19, 46.44], [2.4, 5.54, 44.26], [-0.04, 6.9, 43.39], [2.4, 5.56, 41.37], [-0.04, 6.91, 40.5], [-0.04, 4.18, 38.32], [2.4, 5.54, 36.14], [-0.04, 6.9, 35.27], [2.4, 5.56, 33.25], [-0.04, 6.91, 32.38], [0.07, 4.17, 30.32], [2.67, 5.66, 28.52], [0.28, 6.53, 27.23], [-0.04, 9.68, 49.25], [2.4, 11.03, 48.73], [2.4, 8.29, 46.44], [-0.04, 9.65, 44.26], [2.4, 11.0, 43.39], [-0.04, 9.66, 41.37], [2.4, 11.02, 40.5], [2.4, 8.28, 38.32], [-0.04, 9.65, 36.14], [2.4, 11.0, 35.27], [-0.04, 9.66, 33.25], [2.4, 11.02, 32.38], [2.48, 8.33, 30.29], [0.54, 9.49, 27.58], [3.02, 11.12, 27.3], [2.4, 13.79, 49.25], [-0.04, 15.14, 48.73], [-0.04, 12.4, 46.44], [2.4, 13.75, 44.26], [-0.04, 15.11, 43.39], [2.4, 13.77, 41.37], [-0.04, 15.12, 40.5], [-0.04, 12.38, 38.32], [2.4, 13.75, 36.14], [-0.04, 15.11, 35.27], [2.4, 13.77, 33.25], [-0.04, 15.12, 32.38], [-0.01, 12.43, 30.28], [2.38, 13.66, 28.24], [-0.04, 13.6, 26.5], [-0.04, 17.89, 49.25], [2.4, 19.24, 48.73], [2.4, 16.5, 46.44], [-0.04, 17.85, 44.26], [2.4, 19.21, 43.39], [-0.04, 17.87, 41.37], [2.4, 19.22, 40.5], [2.4, 16.49, 38.32], [-0.04, 17.85, 36.14], [2.4, 19.21, 35.27], [-0.04, 17.87, 33.25], [2.4, 19.22, 32.38], [2.03, 16.45, 30.02], [-0.71, 17.68, 27.72], [-2.05, 19.84, 26.51], [-0.04, 1.47, 49.25], [2.4, 2.82, 48.73], [2.4, 0.08, 46.44], [-0.04, 1.44, 44.26], [2.4, 2.79, 43.39], [-0.04, 1.45, 41.37], [2.4, 2.81, 40.5], [2.4, 0.07, 38.32], [-0.04, 1.44, 36.14], [2.4, 2.79, 35.27], [-0.04, 1.45, 33.25], [2.4, 2.81, 32.38], [2.37, -0.07, 30.0], [4.28, 1.95, 27.47], [1.65, 3.69, 26.92]], "largest_force_eV_per_A": 0.065}, "notes_on_the_results": {"warnings": ["The slab of SiO₂ carries a field, by which its levels are put 0.27 eV higher at the interface than in its middle. The values are less sure for that.", "Alone, the slab of SiO₂ has states deep in its gap, as a face that isn't fully reconstructed does. Its bare levels, the dipole and the work may therefore be far from a real surface's, and so may the line-up where the crystals hardly bond.", "The joined cell has rearranged, moving an atom of Mg in BaMg₂Sb₂ by 1.6 Å, and another search could end elsewhere.", "The crystals have begun to react or mix, and the values include that. These atoms have lost at least half of their shortest bonds to their own crystal, and are bonded to the other: 1 Sb of BaMg₂Sb₂ (from Mg to Si).", "Alone, the slab of SiO₂ has rearranged, moving an atom of O by 1.9 Å. Its bare levels are that slab's, and the work is measured against it.", "The method joins the film to the table's slab again only where under 0.5 J/m² of work is left, so this joined cell is the search's own, and may not be the lowest. A lower one would have a higher work, and could have another line-up and dipole.", "The comparison with measurements had each search's own bare slabs and joined cell, so it doesn't test a work that is found this way."]}, "run_times": ["structure search with the learned potential PET-MAD and D3 (237 atoms): 802 s on 16 vCPUs (AMD EPYC).", "r²SCAN+rVV10 potentials and edges of a bulk crystal in our DFT code, 2 runs (5 to 9 atoms): 6 to 8 s each on 16 vCPUs (AMD EPYC).", "HSE06 band edges of a bulk crystal in our DFT code, 2 runs (5 to 9 atoms): 8 to 16 s each on 16 vCPUs (AMD EPYC).", "r²SCAN+rVV10 relaxation of a slab in our DFT code, 3 runs (75 to 237 atoms): 96 to 1,319 s each on 16 vCPUs (AMD EPYC, Intel Xeon).", "r²SCAN+rVV10 single point of a slab in our DFT code, 3 runs (75 to 237 atoms): 87 to 766 s each on 16 vCPUs (AMD EPYC, Intel Xeon).", "r²SCAN+rVV10 single point of the table's slab in our DFT code (162 atoms): 227 s on 16 vCPUs (Intel Xeon).", "HSE06 band edges of SiO₂, at listed points and over the zone, in our DFT code (9 atoms): 8 s on 16 vCPUs (AMD EPYC).", "HSE06 band edges of BaMg₂Sb₂, at listed points and over the zone, in our DFT code (5 atoms): 13 s on 16 vCPUs (AMD EPYC)."]}